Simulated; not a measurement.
{"formula": "Ca3Gd4O9", "space_group": "R3", "property": "orbital make-up of the electronic states", "method": {"name": "r²SCAN, with Löwdin's projections of the states", "program": "our DFT code", "known_error": "In our tests on 61 crystals, our DFT code and VASP agreed within 0.05 eV on a centre and 1 point on a share nine times in ten, but another choice of orbitals often changes a share by 10 to 60% of itself, and typically moves a centre by 0.1 eV, or by 0.3 for an early metal's d and 0.7 for a metal's p."}, "notes": ["Our DFT code projects the states on free atoms' orbitals, made orthogonal by Löwdin's method, and our own script averages over energy, so counts and shares are approximate.", "A shell's centre is the mean energy of the middle 80% of its filled states, over all its element's atoms, and its marks are the means around their 10% and 90% points. Its count includes its share of the bonds, so a formally empty shell has one too.", "What a shell has below the lowest energy that is counted, as in the 2s bands of N, O and F, is left out, so its count can be short.", "r²SCAN puts Gd's filled 4f states about 3 eV too high, and its empty ones too low.", "Energies are from the valence-band top, and states are counted down to −12 eV. A shell may have gaps between its marks, so its centre is a mean and needn't be a level. Weight in a distant band can pull a mark far out, and the centre too.", "The shares of the highest filled and the lowest empty state are means over any states that are degenerate with them. Those within 0.3 eV can differ, since a flatter band nearby can outweigh that state.", "The rest of the states lies in shells that aren't named, such as most elements' outer s, or in no orbital, as between the atoms. At the lowest empty state it is so large that the named shells are a poor description. Most metals' empty p shells aren't projected on, so their neighbours' counts and shares take in part of that weight.", "The empty d shell of Ca is projected on for the shares, and not for the counts.", "The d shells of Ca and Gd are wide enough to take in part of the neighbours' states, so their weight in the filled states can be too high.", "These states are calculated without spin–orbit coupling, which would split Gd 4f.", "The remaining notes are on the crystal's structure and ground state.", "The gap in r²SCAN is typically 20 to 30% too narrow, by our tests.", "r²SCAN can choose the wrong magnetic order, or give one to a crystal that really has none."], "caution": "The crystal's structure or ground state is in some doubt; see the notes after the results.", "structure": {"cell": {"a": 5.839, "c": 25.449}, "sites": [["Ca", "3a", 0, 0, 0], ["Ca", "3a", 0, 0, 0.1812], ["Ca", "3a", 0, 0, 0.5652], ["Gd", "3a", 0, 0, 0.3083], ["Gd", "3a", 0, 0, 0.4352], ["Gd", "3a", 0, 0, 0.7425], ["Gd", "3a", 0, 0, 0.8732], ["O", "9b", 0.023, 0.6506, 0.0372], ["O", "9b", 0.0411, 0.3372, 0.9236], ["O", "9b", 0.0436, 0.7079, 0.485]], "relaxed_in": "r²SCAN", "starting_structure": "a guess, made by putting other elements into a known structure and scaling its cell"}, "values": {"filled_shells": {"Gd 5d": {"electrons_per_atom": 1.3, "centre_eV": -2.07, "lower_mark_eV": -2.8, "upper_mark_eV": -1.0}, "Gd 4f": {"electrons_per_atom": 7.1, "centre_eV": -1.96, "lower_mark_eV": -2.7, "upper_mark_eV": -0.9}, "O 2p": {"electrons_per_atom": 5.0, "centre_eV": -1.48, "lower_mark_eV": -2.6, "upper_mark_eV": -0.4}}, "shares_within_0.3_eV_of_the_valence_band_top_percent": {"O 2p": 75, "Gd 4f": 19, "Gd 5d": 2, "Ca 3d": 1, "the rest": 3}, "shares_within_0.3_eV_of_the_conduction_band_bottom_percent": {"Gd 4f": 57, "Gd 5d": 8, "O 2p": 3, "Ca 3d": 3, "the rest": 28}, "shares_of_the_highest_filled_state_percent": {"O 2p": 79, "Gd 4f": 16, "Gd 5d": 1, "the rest": 3}, "shares_of_the_lowest_empty_state_percent": {"Gd 4f": 38, "Gd 5d": 5, "Ca 3d": 2, "O 2p": 2, "the rest": 52}}, "ground_state": {"method": "r²SCAN", "program": "our DFT code", "energy_above_hull_meV_per_atom": 143, "magnetic_order": "antiferromagnetic", "kind_of_order_is_decided_in_this_method": false}, "notes_on_the_results": {"notes": ["The remaining notes are on the crystal's structure and ground state.", "The crystal's relaxation moved far from the starting structure.", "The magnetic order is undecided, since the lowest states are too close to rank with confidence.", "The gap depends on the order: in r²SCAN and on the same k-points, another state, with a net moment of 14.0 μB per formula unit, has a gap that is 0.17 eV narrower."]}, "run_times": {"this_property": ["Our DFT code, r²SCAN single point with density of states, 2 runs (32 atoms, 5×5×5 k-mesh, 11×11×11 k-mesh for the density of states, spin-polarised): 11 to 12 min each on 16 vCPUs (AMD EPYC).", "Of these, the runs added for the analysis of the shells (methods run: r²SCAN) used 3.3 vCPU-hours.", "Of these, the runs added for the analysis of the band edges (methods run: r²SCAN) used 3.0 vCPU-hours.", "A calculation may also rest on runs that weren't added for it."]}}